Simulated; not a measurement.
{"material": "P-3m1 CaZn₂As₂(10-11) on Fm-3m NaCl(100)", "family": "junctions of semiconductors and insulators", "design": {"substrate": "NaCl", "film": "CaZn2As2", "fit": 1}, "method": "One abrupt interface between two stoichiometric slabs in vacuum, at 0 K, with the film strained to the substrate. Indices are on the axes of each space group's standard setting. Each crystal was relaxed beforehand in r²SCAN+rVV10 in VASP. The learned potential PET-MAD ranked its faces and endings, and with D3 chose the arrangement, and but for magnetic metals and some other magnets set the film's thinning and inner displacements and each slab's far face, which DFT holds as they are. r²SCAN+rVV10 in our DFT code (PAW, 480 eV, dipole correction) relaxed up to 6 Å on each side of the interface, and the same atoms of each slab alone, for up to three pairs of endings. The values are those of the pair with the highest work of separation less the cost of its two cuts, which is the potential's less what the bare slabs gain in DFT. Band edges are those of the unstrained bulk crystals in HSE06, plus any spin–orbit shift from r²SCAN in VASP, lined up by the atoms' potentials in each slab's middle, and followed to the interface along any field there.", "check_against_measurements": {"summary": "The valence offsets were compared with published measurements on 103 pairs, whatever face was measured, and the conduction offsets on 40, many of them derived from measured gaps. They were 0.91 and 0.93 eV off (root mean square). Half of the valence offsets were within 0.38 eV, but 19 missed by over 1 eV, and the worst by 3.9 eV. Sorted afterwards, those with a face that is said to be made neutral by a partly filled plane, or with a warning of a field, did no better than predicting no change, and those with a gap of over 6 eV were about 1.2 eV off. The work and the dipole are unchecked. About a fifth of the library was added after this comparison: most of its magnets, ordered alloys and semimetals, every crystal of over 24 atoms, and those with Pr, Nd or a noble gas.", "properties": {"valence offset": {"bar": "missed, with a mean error in a change of 0.92 eV, against a bar of 0.35 and 1.76 for predicting no change", "least_change_taken_as_resolved": "0.95 eV"}, "conduction offset": {"bar": "missed, with a mean error in a change of 0.70 eV, against a bar of 0.35 and 1.42 for predicting no change", "least_change_taken_as_resolved": "0.95 eV"}}}, "known_limit": "Our DFT code often warns that a k-mesh, which is shifted off Γ, lacks the crystal's symmetry. For 107 bulk crystals with that warning, the HSE06 gaps were within 0.1 eV of VASP's. Its effect on the slabs is untested.", "warnings": ["Nothing tests whether the two crystals would react, or whether this interface could be grown. Other faces, endings or oxygen contents can give very different values."], "substrate": {"formula": "NaCl", "space_group": "Fm-3m", "lattice_lengths_A": [5.551, 5.551, 5.551], "face": "(100)", "cells_in_the_ending": 1, "outer_planes_before_relaxing": "NaCl, NaCl at 2.8 Å", "hse06_gap_eV": 6.69, "r2scan_rvv10_gap_without_spin_orbit_coupling_eV": 6.02, "spin_orbit_coupling_included": false, "bare_ionisation_energy_eV": 7.54, "bare_electron_affinity_eV": 0.85}, "film": {"formula": "CaZn2As2", "space_group": "P-3m1", "lattice_lengths_A": [4.134, 4.134, 6.963], "face": "(10-11)", "cells_in_the_ending": 1, "outer_planes_before_relaxing": "Zn, CaAs at 0.8 Å, As at 1.2 Å, Zn at 1.9 Å", "note": "The lattice lengths are the unstrained crystal's, and the bare levels the strained film's.", "hse06_gap_eV": 1.21, "r2scan_rvv10_gap_without_spin_orbit_coupling_eV": 0.89, "spin_orbit_coupling_included": true, "bare_ionisation_energy_eV": 3.92, "bare_electron_affinity_eV": 2.71}, "fit": "4 cells of CaZn₂As₂(10-11) on 8 of NaCl(100), with [11-2-3] along [011], in 123.3 Å² and 252 atoms; the film is strained by −1.6% and −3.2% in the plane and +1.4% along its normal", "values": {"valence_offset_eV": 4.21, "conduction_offset_eV": -1.26, "work_of_separation_J_per_m2": 0.39, "shortest_distance_across_A": 2.69, "interface_dipole_eV": 0.6, "alignment": "straddling (type I), with the lower conduction edge in CaZn₂As₂ and the higher valence edge in CaZn₂As₂"}, "standard_errors": {}, "definitions": {"valence_offset_eV": "The film's valence edge less the substrate's.", "conduction_offset_eV": "The film's conduction edge less the substrate's.", "work_of_separation_J_per_m2": "The energy to part the interface into two relaxed slabs, with the film still strained.", "shortest_distance_across_A": "The shortest distance between an atom of the substrate and one of the film.", "interface_dipole_eV": "How far joining raises the film's levels against the substrate's, from where a common vacuum level puts them."}, "search": ["the learned potential PET-MAD, with D3's dispersion, relaxed 32 placings, and has a work of separation of 0.53 J/m² for this one", "NaCl ends, before relaxing and in one cell of its face, in NaCl, NaCl at 2.8 Å", "CaZn₂As₂ ends, before relaxing and in one cell of its face, in Zn, CaAs at 0.8 Å, As at 1.2 Å, Zn at 1.9 Å"], "other_endings": [], "bonding": "shortest distance across 2.69 Å (Zn–Cl, the film's atom first); contacts within 1.17 times their covalent radii and 0.7 Å of both atoms' shortest: Ca–Cl 1.6 per nm² at 2.98 Å, As–Na 3.2 per nm² at 3.01–3.27 Å, Zn–Na 2.4 per nm² at 3.19–3.27 Å, Ca–Na 1.6 per nm² at 3.80–3.84 Å", "structure": {"cell_A": [[-7.851, 0.0, 0.0], [-3.925, -15.702, 0.0], [0.0, 0.0, 53.76]], "symbols": "Na Cl Na Cl Na Cl Na Cl Na Cl Na Cl Na Cl Na Cl Na Cl Na Cl Na Cl Na Cl Na Cl Na Cl Na Cl Na Cl Na Cl Na Cl Na Cl Na Cl Na Cl Na Cl Na Cl Na Cl Na Cl Na Cl Na Cl Na Cl Na Cl Na Cl Na Cl Na Cl Na Cl Na Cl Na Cl Na Cl Na Cl Na Cl Na Cl Na Cl Na Cl Na Cl Na Cl Na Cl Na Cl Na Cl Na Cl Na Cl Na Cl Na Cl Na Cl Na Cl Na Cl Na Cl Na Cl Na Cl Zn As Ca As Zn Zn As Ca As Zn Zn As Ca As Zn Zn As Ca As Zn Zn As Ca As Zn Zn As Ca As Zn Zn As Ca As Zn Zn As Ca As Zn Zn As Ca As Zn Zn As Ca As Zn Zn As Ca As Zn Zn As Ca As Zn Zn As Ca As Zn Zn As Ca As Zn Zn As Ca As Zn Zn As Ca As Zn Zn As Ca As Zn Zn As Ca As Zn Zn As Ca As Zn Zn As Ca As Zn Zn As Ca As Zn Zn As Ca As Zn Zn As Ca As Zn Zn As Ca As Zn Zn As Ca As Zn Zn As Ca As Zn Zn As Ca As Zn Zn As Ca As Zn", "substrate_atoms": 112, "positions_from_the_learned_potential_A": [[-3.92, -7.85, 7.1], [-5.89, -9.82, 7.0], [-5.88, -9.81, 9.81], [-7.85, -7.85, 9.84], [-7.85, -11.78, 12.61], [-5.89, -9.81, 12.61], [-5.89, -9.81, 15.39], [-3.93, -11.78, 15.39], [-7.85, -11.78, 18.16], [-5.89, -9.81, 18.16], [-5.93, -9.82, 20.91], [-7.89, -11.8, 20.97], [-8.09, -11.8, 23.67], [-6.21, -9.79, 23.95], [-3.92, -3.93, 7.1], [-5.89, -5.89, 7.0], [-5.88, -5.88, 9.81], [-7.85, -3.93, 9.84], [-7.85, -7.85, 12.61], [-5.89, -5.89, 12.61], [-5.89, -5.89, 15.39], [-3.93, -7.85, 15.39], [-7.85, -7.85, 18.16], [-5.89, -5.89, 18.16], [-5.86, -5.87, 20.89], [-7.86, -7.86, 20.91], [-7.84, -7.78, 23.55], [-5.77, -5.87, 23.64], [-3.92, -0.0, 7.1], [-5.89, -1.97, 7.0], [-5.88, -1.96, 9.81], [-7.85, -0.0, 9.84], [-7.85, -3.93, 12.61], [-5.89, -1.96, 12.61], [-5.89, -1.96, 15.39], [-3.93, -3.93, 15.39], [-7.85, -3.93, 18.16], [-5.89, -1.96, 18.16], [-5.85, -1.96, 20.89], [-7.82, -3.9, 20.97], [-7.61, -3.86, 23.68], [-5.69, -2.02, 23.74], [-7.85, -7.85, 7.1], [-9.81, -9.82, 7.0], [-9.8, -9.81, 9.81], [-3.92, -7.85, 9.84], [-3.93, -11.78, 12.61], [-9.81, -9.81, 12.61], [-9.81, -9.81, 15.39], [-7.85, -11.78, 15.39], [-3.93, -11.78, 18.16], [-9.81, -9.81, 18.16], [-9.87, -9.84, 20.87], [-4.01, -11.8, 21.03], [-4.14, -11.77, 23.81], [-10.0, -9.88, 23.6], [-7.85, -3.93, 7.1], [-1.96, -5.89, 7.0], [-1.95, -5.88, 9.81], [-3.92, -3.93, 9.84], [-3.93, -7.85, 12.61], [-1.96, -5.89, 12.61], [-1.96, -5.89, 15.39], [-7.85, -7.85, 15.39], [-3.93, -7.85, 18.16], [-1.96, -5.89, 18.16], [-1.93, -5.89, 20.9], [-3.93, -7.85, 21.01], [-4.02, -7.93, 23.76], [-1.65, -5.78, 23.85], [-7.85, -0.0, 7.1], [-1.96, -1.97, 7.0], [-1.95, -1.96, 9.81], [-3.92, -0.0, 9.84], [-3.93, -3.93, 12.61], [-1.96, -1.96, 12.61], [-1.96, -1.96, 15.39], [-7.85, -3.93, 15.39], [-3.93, -3.93, 18.16], [-1.96, -1.96, 18.16], [-1.93, -1.96, 20.89], [-3.86, -3.91, 20.98], [-3.74, -4.04, 23.68], [-1.81, -1.94, 23.95], [-3.92, -11.78, 7.1], [-5.89, -13.74, 7.0], [-5.88, -13.73, 9.81], [-7.85, -11.78, 9.84], [-3.93, -0.0, 12.61], [-5.89, -13.74, 12.61], [-5.89, -13.74, 15.39], [-0.0, -0.0, 15.39], [-3.93, -0.0, 18.16], [-5.89, -13.74, 18.16], [-5.91, -13.74, 20.89], [-3.9, -0.0, 20.99], [-3.88, -0.04, 23.7], [-6.06, -13.68, 23.99], [-7.85, -11.78, 7.1], [-9.81, -13.74, 7.0], [-9.8, -13.73, 9.81], [-3.92, -11.78, 9.84], [0.0, 0.0, 12.61], [-9.81, -13.74, 12.61], [-9.81, -13.74, 15.39], [-7.85, -15.7, 15.39], [0.0, 0.0, 18.16], [-9.81, -13.74, 18.16], [-9.86, -13.75, 20.87], [-0.02, -0.01, 21.05], [-7.84, -0.0, 23.84], [-9.92, -13.83, 23.68], [-8.85, -14.21, 46.76], [-5.65, -0.78, 46.61], [-4.21, -15.04, 46.23], [-6.67, -13.59, 46.06], [-3.37, -0.15, 45.16], [-5.94, -0.87, 44.08], [-11.56, -14.92, 43.31], [-1.32, -1.7, 43.04], [-3.83, -0.25, 42.73], [-9.43, -14.29, 42.05], [-4.08, -15.01, 40.82], [-0.84, -1.58, 40.08], [-3.35, -0.14, 39.82], [-9.79, -14.4, 39.56], [-6.56, -0.96, 38.82], [-1.2, -1.68, 37.59], [-2.87, -0.03, 36.85], [-9.31, -14.29, 36.59], [-6.91, -1.07, 36.33], [-4.66, -15.11, 35.59], [-3.23, -0.13, 34.36], [-8.83, -14.18, 33.62], [-6.43, -0.96, 33.36], [-5.01, -15.22, 33.1], [-6.69, -13.56, 32.37], [-9.19, -14.28, 31.13], [-5.97, -0.85, 30.45], [-4.54, -15.11, 30.12], [-7.03, -13.66, 29.88], [-3.84, -0.2, 29.15], [-6.42, -0.96, 28.01], [-4.06, -15.02, 27.09], [-6.5, -13.56, 26.8], [-4.2, -0.28, 26.68], [-9.78, -14.29, 26.22], [-3.94, -2.43, 46.76], [-4.67, -4.71, 46.61], [-7.15, -3.26, 46.23], [-1.77, -1.82, 46.06], [-2.39, -4.07, 45.16], [-4.96, -4.8, 44.08], [-6.65, -3.14, 43.31], [-8.19, -5.62, 43.04], [-2.85, -4.18, 42.73], [-4.53, -2.52, 42.05], [-7.02, -3.24, 40.82], [-7.71, -5.51, 40.08], [-2.37, -4.06, 39.82], [-4.88, -2.62, 39.56], [-5.58, -4.89, 38.82], [-8.07, -5.61, 37.59], [-1.89, -3.95, 36.85], [-4.4, -2.51, 36.59], [-5.93, -4.99, 36.33], [-7.6, -3.34, 35.59], [-2.25, -4.06, 34.36], [-3.92, -2.4, 33.62], [-5.45, -4.88, 33.36], [-7.96, -3.44, 33.1], [-1.78, -1.78, 32.37], [-4.28, -2.51, 31.13], [-5.01, -4.77, 30.48], [-7.52, -3.32, 30.14], [-2.16, -1.87, 29.87], [-2.9, -4.12, 29.16], [-5.52, -4.84, 28.05], [-7.14, -3.24, 27.15], [-1.72, -1.77, 26.8], [-3.33, -4.19, 26.69], [-5.04, -2.51, 26.23], [-2.96, -6.36, 46.76], [-3.69, -8.63, 46.61], [-6.17, -7.19, 46.23], [-8.64, -5.74, 46.06], [-9.26, -8.0, 45.16], [-3.98, -8.72, 44.08], [-5.67, -7.07, 43.31], [-7.21, -9.55, 43.04], [-9.72, -8.11, 42.73], [-3.55, -6.44, 42.05], [-6.04, -7.16, 40.82], [-6.73, -9.43, 40.08], [-9.24, -7.99, 39.82], [-3.9, -6.54, 39.56], [-4.59, -8.81, 38.82], [-7.09, -9.54, 37.59], [-8.76, -7.88, 36.85], [-3.42, -6.44, 36.59], [-4.95, -8.92, 36.33], [-6.62, -7.26, 35.59], [-9.12, -7.98, 34.36], [-2.94, -6.33, 33.62], [-4.47, -8.81, 33.36], [-6.98, -7.37, 33.1], [-8.65, -5.71, 32.37], [-3.3, -6.43, 31.13], [-4.01, -8.7, 30.48], [-6.53, -7.24, 30.16], [-9.04, -5.78, 29.86], [-9.72, -8.07, 29.18], [-4.49, -8.84, 28.06], [-6.13, -7.15, 27.21], [-8.62, -5.67, 26.75], [-2.2, -8.13, 26.72], [-3.95, -6.49, 26.6], [-9.83, -10.28, 46.76], [-10.56, -12.56, 46.61], [-5.19, -11.11, 46.23], [-7.65, -9.67, 46.06], [-8.28, -11.92, 45.16], [-10.85, -12.65, 44.08], [-4.69, -10.99, 43.31], [-6.22, -13.47, 43.04], [-8.74, -12.03, 42.73], [-10.42, -10.37, 42.05], [-5.06, -11.09, 40.82], [-5.75, -13.36, 40.08], [-8.26, -11.91, 39.82], [-2.92, -10.47, 39.56], [-3.61, -12.74, 38.82], [-6.11, -13.46, 37.59], [-7.78, -11.8, 36.85], [-10.29, -10.36, 36.59], [-3.96, -12.84, 36.33], [-5.64, -11.19, 35.59], [-8.14, -11.91, 34.36], [-9.81, -10.25, 33.62], [-3.49, -12.74, 33.36], [-5.99, -11.29, 33.1], [-7.67, -9.64, 32.37], [-10.17, -10.36, 31.13], [-10.85, -12.63, 30.45], [-5.51, -11.19, 30.14], [-8.02, -9.72, 29.88], [-8.7, -11.99, 29.16], [-3.43, -12.78, 28.02], [-4.99, -11.1, 27.12], [-7.45, -9.63, 26.78], [-8.97, -12.07, 26.7], [-2.8, -10.41, 26.44]], "relaxed_positions_A": [[-3.92, -7.85, 7.1], [-5.89, -9.82, 7.0], [-5.88, -9.81, 9.81], [-7.85, -7.85, 9.84], [-7.85, -11.78, 12.61], [-5.89, -9.81, 12.61], [-5.89, -9.81, 15.39], [-3.93, -11.78, 15.39], [-7.85, -11.78, 18.16], [-5.89, -9.81, 18.16], [-5.92, -9.81, 20.99], [-7.88, -11.81, 20.93], [-8.04, -11.78, 23.71], [-6.11, -9.79, 23.81], [-3.92, -3.93, 7.1], [-5.89, -5.89, 7.0], [-5.88, -5.88, 9.81], [-7.85, -3.93, 9.84], [-7.85, -7.85, 12.61], [-5.89, -5.89, 12.61], [-5.89, -5.89, 15.39], [-3.93, -7.85, 15.39], [-7.85, -7.85, 18.16], [-5.89, -5.89, 18.16], [-5.87, -5.88, 20.92], [-7.86, -7.86, 20.89], [-7.86, -7.8, 23.63], [-5.79, -5.88, 23.61], [-3.92, -0.0, 7.1], [-5.89, -1.97, 7.0], [-5.88, -1.96, 9.81], [-7.85, -0.0, 9.84], [-7.85, -3.93, 12.61], [-5.89, -1.96, 12.61], [-5.89, -1.96, 15.39], [-3.93, -3.93, 15.39], [-7.85, -3.93, 18.16], [-5.89, -1.96, 18.16], [-5.86, -1.96, 20.94], [-7.82, -3.9, 20.94], [-7.65, -3.88, 23.77], [-5.73, -2.01, 23.69], [-7.85, -7.85, 7.1], [-9.81, -9.82, 7.0], [-9.8, -9.81, 9.81], [-3.92, -7.85, 9.84], [-3.93, -11.78, 12.61], [-9.81, -9.81, 12.61], [-9.81, -9.81, 15.39], [-7.85, -11.78, 15.39], [-3.93, -11.78, 18.16], [-9.81, -9.81, 18.16], [-9.85, -9.83, 20.89], [-3.99, -11.8, 20.97], [-4.1, -11.76, 23.86], [-9.95, -9.87, 23.55], [-7.85, -3.93, 7.1], [-1.96, -5.89, 7.0], [-1.95, -5.88, 9.81], [-3.92, -3.93, 9.84], [-3.93, -7.85, 12.61], [-1.96, -5.89, 12.61], [-1.96, -5.89, 15.39], [-7.85, -7.85, 15.39], [-3.93, -7.85, 18.16], [-1.96, -5.89, 18.16], [-1.93, -5.89, 20.95], [-3.93, -7.85, 20.94], [-3.96, -7.91, 23.76], [-1.75, -5.82, 23.72], [-7.85, -0.0, 7.1], [-1.96, -1.97, 7.0], [-1.95, -1.96, 9.81], [-3.92, -0.0, 9.84], [-3.93, -3.93, 12.61], [-1.96, -1.96, 12.61], [-1.96, -1.96, 15.39], [-7.85, -3.93, 15.39], [-3.93, -3.93, 18.16], [-1.96, -1.96, 18.16], [-1.93, -1.97, 20.98], [-3.87, -3.91, 20.93], [-3.78, -4.02, 23.69], [-1.83, -1.94, 23.91], [-3.92, -11.78, 7.1], [-5.89, -13.74, 7.0], [-5.88, -13.73, 9.81], [-7.85, -11.78, 9.84], [-3.93, 0.0, 12.61], [-5.89, -13.74, 12.61], [-5.89, -13.74, 15.39], [0.0, 0.0, 15.39], [-3.93, 0.0, 18.16], [-5.89, -13.74, 18.16], [-5.91, -13.74, 20.99], [-3.9, -0.0, 20.96], [-3.91, -0.04, 23.72], [-6.04, -13.69, 23.95], [-7.85, -11.78, 7.1], [-9.81, -13.74, 7.0], [-9.8, -13.73, 9.81], [-3.92, -11.78, 9.84], [0.0, 0.0, 12.61], [-9.81, -13.74, 12.61], [-9.81, -13.74, 15.39], [-7.85, -15.7, 15.39], [0.0, 0.0, 18.16], [-9.81, -13.74, 18.16], [-9.85, -13.75, 20.92], [-0.02, -0.01, 21.0], [-7.84, 0.01, 23.9], [-9.91, -13.81, 23.65], [-8.86, -14.21, 46.82], [-5.66, -0.78, 46.66], [-4.21, -15.04, 46.28], [-6.68, -13.59, 46.11], [-3.38, -0.14, 45.21], [-5.95, -0.87, 44.14], [-11.56, -14.91, 43.37], [-1.33, -1.7, 43.09], [-3.84, -0.25, 42.79], [-9.44, -14.29, 42.11], [-4.09, -15.01, 40.87], [-0.85, -1.58, 40.13], [-3.36, -0.13, 39.87], [-9.8, -14.39, 39.61], [-6.57, -0.96, 38.88], [-1.21, -1.68, 37.64], [-2.88, -0.02, 36.91], [-9.32, -14.28, 36.64], [-6.92, -1.06, 36.39], [-4.67, -15.11, 35.65], [-3.24, -0.13, 34.41], [-8.84, -14.17, 33.68], [-6.44, -0.96, 33.42], [-5.02, -15.21, 33.16], [-6.7, -13.56, 32.42], [-9.19, -14.28, 31.19], [-5.96, -0.84, 30.47], [-4.55, -15.1, 30.18], [-7.04, -13.65, 29.92], [-3.83, -0.19, 29.18], [-6.45, -0.97, 28.04], [-4.07, -15.02, 27.09], [-6.53, -13.56, 26.88], [-4.19, -0.28, 26.71], [-9.77, -14.29, 26.3], [-3.95, -2.43, 46.82], [-4.68, -4.7, 46.66], [-7.16, -3.26, 46.28], [-1.78, -1.81, 46.11], [-2.4, -4.07, 45.21], [-4.97, -4.79, 44.14], [-6.66, -3.14, 43.37], [-8.2, -5.62, 43.09], [-2.86, -4.18, 42.79], [-4.54, -2.51, 42.11], [-7.03, -3.23, 40.87], [-7.72, -5.5, 40.13], [-2.38, -4.06, 39.87], [-4.89, -2.62, 39.61], [-5.58, -4.89, 38.88], [-8.08, -5.61, 37.64], [-1.9, -3.95, 36.91], [-4.41, -2.51, 36.64], [-5.94, -4.99, 36.39], [-7.61, -3.33, 35.65], [-2.26, -4.05, 34.41], [-3.93, -2.4, 33.68], [-5.46, -4.88, 33.42], [-7.97, -3.44, 33.16], [-1.79, -1.78, 32.42], [-4.29, -2.5, 31.19], [-5.0, -4.76, 30.49], [-7.52, -3.31, 30.2], [-2.16, -1.86, 29.92], [-2.89, -4.11, 29.2], [-5.52, -4.86, 28.07], [-7.12, -3.23, 27.15], [-1.73, -1.77, 26.89], [-3.27, -4.2, 26.71], [-4.99, -2.53, 26.35], [-2.97, -6.36, 46.82], [-3.7, -8.63, 46.66], [-6.18, -7.19, 46.28], [-8.64, -5.74, 46.11], [-9.27, -7.99, 45.21], [-3.99, -8.72, 44.14], [-5.68, -7.06, 43.37], [-7.22, -9.55, 43.09], [-9.73, -8.1, 42.79], [-3.55, -6.44, 42.11], [-6.05, -7.16, 40.87], [-6.74, -9.43, 40.13], [-9.25, -7.99, 39.87], [-3.91, -6.54, 39.61], [-4.6, -8.81, 38.88], [-7.1, -9.53, 37.64], [-8.77, -7.87, 36.91], [-3.43, -6.43, 36.64], [-4.96, -8.91, 36.39], [-6.63, -7.26, 35.65], [-9.13, -7.98, 34.41], [-2.95, -6.32, 33.68], [-4.48, -8.81, 33.42], [-6.98, -7.36, 33.16], [-8.66, -5.71, 32.42], [-3.31, -6.43, 31.19], [-4.0, -8.69, 30.48], [-6.53, -7.24, 30.21], [-9.04, -5.78, 29.93], [-9.72, -8.06, 29.19], [-4.51, -8.83, 28.07], [-6.11, -7.15, 27.19], [-8.62, -5.67, 26.98], [-2.17, -8.12, 26.7], [-3.91, -6.49, 26.62], [-9.84, -10.28, 46.82], [-10.57, -12.56, 46.66], [-5.2, -11.11, 46.28], [-7.66, -9.66, 46.11], [-8.28, -11.92, 45.21], [-10.86, -12.64, 44.14], [-4.69, -10.99, 43.37], [-6.23, -13.47, 43.09], [-8.75, -12.03, 42.79], [-10.42, -10.36, 42.11], [-5.07, -11.08, 40.87], [-5.76, -13.35, 40.13], [-8.27, -11.91, 39.87], [-2.93, -10.47, 39.61], [-3.62, -12.74, 38.88], [-6.12, -13.46, 37.64], [-7.79, -11.8, 36.91], [-10.3, -10.36, 36.64], [-3.97, -12.84, 36.39], [-5.65, -11.18, 35.65], [-8.15, -11.91, 34.41], [-9.82, -10.25, 33.68], [-3.5, -12.73, 33.42], [-6.0, -11.29, 33.16], [-7.68, -9.63, 32.42], [-10.18, -10.35, 31.19], [-10.85, -12.62, 30.46], [-5.52, -11.18, 30.2], [-8.03, -9.72, 29.93], [-8.7, -11.99, 29.19], [-3.47, -12.77, 28.04], [-5.01, -11.09, 27.12], [-7.5, -9.62, 27.0], [-8.98, -12.05, 26.71], [-2.82, -10.39, 26.51]], "largest_force_eV_per_A": 0.051}, "notes_on_the_results": {"warnings": ["In the slab of CaZn₂As₂, the elements' potentials have shifted from the bulk's by amounts that differ by 0.30 eV, and their mean places its edges."]}, "run_times": ["structure search with the learned potential PET-MAD and D3 (252 atoms): 221 s on 16 vCPUs (Intel Xeon).", "r²SCAN+rVV10 potentials and edges of a bulk crystal in our DFT code, 2 runs (2 to 5 atoms): 4 to 8 s each on 16 vCPUs (AMD EPYC, Intel Xeon).", "HSE06 band edges of a bulk crystal in our DFT code, 2 runs (2 to 5 atoms): 5 to 12 s each on 16 vCPUs (Intel Xeon).", "r²SCAN+rVV10 relaxation of a slab in our DFT code, 3 runs (112 to 252 atoms): 67 to 1,059 s each on 16 vCPUs (AMD EPYC).", "r²SCAN+rVV10 single point of a slab in our DFT code (252 atoms): 341 s on 60 vCPUs (AMD EPYC).", "r²SCAN+rVV10 single point of a slab in our DFT code, 2 runs (112 to 140 atoms): 61 to 110 s each on 16 vCPUs (AMD EPYC)."]}